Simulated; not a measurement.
{"film": "amorphous In–Zn oxide (In:Zn = 2:1)", "defect": "two H in an oxygen vacancy", "series": "Pairs of H in oxygen vacancies in amorphous In–Zn oxide (In:Zn = 2:1), from site to site", "method": "Plane-wave PAW DFT in our DFT code, at the one k-point (¼, ¼, ¼) and at the film's own fixed lattice. r²SCAN found the structures, with the middle of a smooth cutoff at 330 eV in the searches and then at 540 eV. HSE06, DD-PBE0 and HISS are single points at those structures, at 510 eV. DD-PBE0 has 1/ε∞ = 0.246 of exact exchange, by the film's calculated ε∞, and HISS is a double range-separated hybrid. An even number of electrons was relaxed without spin, and then tested for a lower magnetic state in r²SCAN, but in the hybrids only at saddles with a narrow gap. \"HSE06, relaxed\" is no single point, but has each structure converged again in HSE06. At each charge DFT relaxed starting structures about the site, and for a full shell that stayed there a learned potential proposed more. The lowest form at the site was taken, which needn't be the lowest in the cell. Where hops were searched, it then settled, step by step, into any lower minimum that it reaches with its electrons kept, either over less than 0.2 eV or, if that minimum is no hop away, by a way no higher than its lowest hop. Values are for the settled form unless they say otherwise. At charge 0 only forms with both H on metals were searched, and others may lie lower. At +2, which was searched less widely, the pair is H₂, or one H on metal with a hydroxyl near it. A hop moves an O or H by over 1.5 Å to another site, or changes what an H is bonded to. It keeps any trapped electrons at every minimum and saddle on its way, and in r²SCAN has a barrier back of at least 0.15 eV. Its barrier is r²SCAN's highest saddle over the start, with no zero-point energy or correction for images. Where it has several, those within 0.1 eV of that one were tested too, and some lower ones, as where its prefactor is large. Its rate adds the waiting time over any of them that lengthens the wait by a quarter or more in some method. An untested one may still be the slowest. A rate is along that one way, and counts no time in any minimum but the start. A hop's end may fall further. A single hop may be undone, so these aren't the activation energies of diffusion. Climbing-image nudged elastic bands (NEBs) ran towards the likeliest neighbouring minima. A saddle was sought at each hump, and any that converged was relaxed down both sides, until saddles, or NEBs with no hump, joined the two ends, or a few rounds had run. The lowest hops found are given, with each sort of end in turn. Rates are from harmonic transition-state theory with quantum modes and no thermal expansion, times Skodje and Truhlar's tunnelling factor for a parabolic barrier. A prefactor is one saddle's rate divided by exp(−barrier/kT), so it includes the zero-point energy, which the barrier leaves out. Every method's rate has r²SCAN's prefactor, in which any other mode within 15 cm⁻¹ of zero counts as 15. The modes are the whole cell's, at the lower cutoff. Structures and charges are r²SCAN's. In, Ga and Zn count as bonded to O within 2.65, 2.35 and 2.5 Å, and to H within 2.45, 2.2 and 2.25. A bond to O is broken or made if it passes that by 0.15 Å on both sides. Coordinates are in Å from the O, the vacant site, the H or the middle of two H.", "film's_making": "The film is modelled by 8 cubic, periodic and stoichiometric cells of 168 atoms, with no surface and no hydrogen of their own. A learned potential cooled each from a melt, at 30 K/ps from 1,900 to 700 K, at no pressure. Most compositions were cooled more slowly, but those like this one then tend to crystallise. r²SCAN relaxed the cells to zero pressure, though a cube keeps a shear stress of about 1 GPa, and aged them: it put a vacancy (neutral, and +2) or a proton at each O, or a hydride beside each metal atom, relaxed, undid that and relaxed again, and kept any form that was over 0.04 eV lower with no O–O or metal–metal bond. A wider search can still find lower ones. A sputtered or ALD film isn't made so, and its structure may differ.", "known_errors": "At 34 sites r²SCAN's search was repeated with twice the effort and another seed. Of their 50 lowest barriers, 37 stayed within 0.05 eV. The rest moved by a median of 24%, and three several-fold, mostly as the defect began in another form. At the full cutoff and with opposite finite differences, 12 hops' r²SCAN prefactors moved by 0.08 of a decade (root mean square; 20%), but the harmonic approximation itself wasn't tested. Converged again in cells eight times as large, in r²SCAN at the lower cutoff, 61 barriers moved by 0.10 eV (root mean square; 12% of their mean), and most where the defect rearranges the film widely. Nine more had saddles whose filled level lay over r²SCAN's conduction edge or within 0.3 eV of it, and at least four of those ionised. Even with their electrons kept at the defect, the nine fell by 25% on average (17% in HSE06 at those structures), and two by over 75%. At the same structures, 31 r²SCAN barriers differed in VASP by 0.05 eV (root mean square; 6%). Against the RPA at the same structures, 36 barriers of defects with H were on average 12% lower in r²SCAN, and 7 to 8% in HSE06 and DD-PBE0, while HISS's scattered by 12%. For 24 of bare vacancies, the root mean square difference was 5% in HSE06 and DD-PBE0, 10% in r²SCAN and 14% in HISS.", "lab_check": "We found no measured barrier or rate that is known to be this defect's, so these values are unchecked. Models of films' anneals and transistors' drift that were built on like calculations have missed their tests against measurements.", "cell": {"atoms": "In48 Zn24 O96", "side_Å": 13.03, "film's_density_g/cm³": 6.48}, "site": "cell 3, site 109 (In4), an O that was chosen at random, apart from its cell's others", "charges": [{"charge": "0", "start": {"vacant_O_site_in_the_perfect_film": {"its_metals_(and_how_many_O_each_has)": "In at 2.10 Å (5 O), In at 2.18 Å (5 O), In at 2.26 Å (6 O), In at 2.26 Å (6 O)", "Bader_charge_e": -1.3, "electron's_potential_energy_over_the_mean_at_O_eV": 0.01}, "hydrogen_is": "two H on metals", "hydrogen": [{"nearest_O_Å": 2.65, "its_metals": "In at 1.82 Å (4 O), In at 1.89 Å (3 O)", "other_H_Å": 2.496, "Bader_charge_e": -0.43}, {"nearest_O_Å": 2.586, "its_metals": "In at 1.87 Å (3 O), In at 2.28 Å (5 O), In at 2.43 Å (5 O)", "other_H_Å": 2.496, "Bader_charge_e": -0.5}]}, "search": "61 relaxations at neighbouring places, 15 NEBs and 18 saddles", "ionising": "It can give electrons to the conduction band, as it becomes one H on metal and a hydroxyl. In r²SCAN the lowest such way found has its top 1.30 eV over the start. That is only an upper bound, and has no rate, since the band lies well over its true edge at this k-point.", "hops": [{"hop": "H moves among the metals", "saddles_on_the_way": 2, "H_moves_Å": [3.13, 0.46], "film's_change": {"furthest_move": "O by 1.30 Å", "move_over_0.5_Å": "5 O, 3 Zn and 3 In", "bonds_broken": "2 In–O and 5 Zn–O", "bonds_made": "3 In–O and 3 Zn–O"}, "saddle": {"its_unstable_mode_moves_most": "H", "hydrogen": [{"nearest_O_Å": 2.614, "its_metals": "In at 2.07 Å (4 O), In at 2.42 Å (4 O)", "other_H_Å": 2.491, "Bader_charge_e": -0.51}, {"nearest_O_Å": 2.616, "its_metals": "In at 1.90 Å (4 O), In at 1.94 Å (4 O)", "other_H_Å": 2.491, "Bader_charge_e": -0.49}], "atoms_within_3.5_Å_of_the_moving_H_xyz": "H 0.00 0.00 0.00; In -0.65 0.94 -1.73; In 1.74 -1.55 0.66; H 1.01 1.85 -1.33; O -1.57 -1.03 -1.82; O 1.72 -0.17 2.19; O 2.95 -0.09 -0.27; O 1.47 -2.25 -1.28; In 2.32 1.59 1.16; In -0.65 -2.75 -1.20; O -2.71 1.37 -1.09; In 2.23 -0.41 -2.30; O -2.21 -2.29 0.62; In -3.16 -0.71 -0.41; Zn 0.19 -0.09 3.28; In -2.26 2.28 0.81; O 0.45 0.04 -3.31; O -1.32 1.44 2.76", "imaginary_wavenumber_cm⁻¹": 270}, "end": {"hydrogen_is": "two H on metals", "hydrogen": [{"nearest_O_Å": 2.454, "its_metals": "In at 1.79 Å (4 O), Zn at 2.03 Å (5 O)", "other_H_Å": 3.975, "Bader_charge_e": -0.44}, {"nearest_O_Å": 2.776, "its_metals": "In at 1.90 Å (5 O), In at 2.08 Å (4 O)", "other_H_Å": 3.975, "Bader_charge_e": -0.49}]}, "end_over_the_start_eV": {"r²SCAN": -0.11, "HSE06": 0.05, "DD-PBE0": 0.04, "HISS": 0.2}, "barrier_eV": {"r²SCAN": 0.75, "HSE06": 0.93, "DD-PBE0": 0.93, "HISS": 1.13, "HSE06, relaxed": 0.94}, "barrier's_range_across_methods": {"eV": 0.38, "percent_of_their_mean": 40}, "zero-point_change_eV": -0.09, "rates": {"100 °C": {"prefactor_THz": 130.0, "log10_of_the_rate_per_second": {"r²SCAN": 3.9, "HSE06": 1.5, "DD-PBE0": 1.6, "HISS": -1.2, "HSE06, relaxed": 1.4}, "range_in_decades": 5.1, "H's_rate_over_D's": 1.9}, "250 °C": {"prefactor_THz": 80.0, "log10_of_the_rate_per_second": {"r²SCAN": 6.6, "HSE06": 4.9, "DD-PBE0": 5.0, "HISS": 3.0, "HSE06, relaxed": 4.8}, "range_in_decades": 3.6, "H's_rate_over_D's": 1.6}, "400 °C": {"prefactor_THz": 64.0, "log10_of_the_rate_per_second": {"r²SCAN": 8.2, "HSE06": 6.8, "DD-PBE0": 6.8, "HISS": 5.3, "HSE06, relaxed": 6.8}, "range_in_decades": 2.8, "H's_rate_over_D's": 1.4}}, "notes": ["At the end, relaxing in HSE06 led to another structure, with a move of 0.9 Å, so that has no value."]}, {"hop": "from two H on metals to one H on metal and a hydroxyl", "saddles_on_the_way": 1, "H_moves_Å": [2.96, 0.17], "film's_change": {"furthest_move": "In by 0.61 Å", "move_over_0.5_Å": "1 In", "bonds_broken": "1 In–O"}, "saddle": {"its_unstable_mode_moves_most": "H", "hydrogen": [{"nearest_O_Å": 1.571, "its_metals": "In at 1.87 Å (4 O), In at 1.99 Å (3 O)", "other_H_Å": 3.311, "Bader_charge_e": -0.19}, {"nearest_O_Å": 2.667, "its_metals": "In at 1.85 Å (3 O), In at 2.16 Å (5 O)", "other_H_Å": 3.311, "Bader_charge_e": -0.49}], "atoms_within_3.5_Å_of_the_moving_H_xyz": "H 0.00 0.00 0.00; O -1.48 0.36 -0.36; In 0.29 0.60 1.75; In 1.73 -0.49 -0.86; O 1.04 1.19 -1.98; In -0.87 -2.41 0.49; O -1.10 -1.11 2.10; O 0.83 -2.43 -0.78; In -1.10 0.67 -2.44; O 1.07 2.45 0.91; H 3.31 -0.14 0.02; Zn -2.82 1.78 -0.12; O -0.32 -1.23 -3.13", "imaginary_wavenumber_cm⁻¹": 1028}, "end": {"hydrogen_is": "one H on metal and a hydroxyl", "hydrogen": [{"nearest_O_Å": 0.973, "next_O_Å": 2.19, "between_those_O_Å": 3.12, "nearest_O's_metals": "Zn at 1.98 Å (4 O), In at 2.18 Å (6 O)", "other_H_Å": 4.583, "Bader_charge_e": 0.56}, {"nearest_O_Å": 2.629, "its_metals": "In at 1.98 Å (3 O), In at 2.10 Å (5 O), In at 2.27 Å (5 O)", "other_H_Å": 4.583, "Bader_charge_e": -0.53}], "trapped_electrons": {"of_the_highest_filled_level": "In with 4 O has 18% (and gains 0.57 e), In with 3 O has 15% (and gains 0.59 e)", "closest_of_those_metals": "In–In at 2.83 Å, against 3.44 in the perfect film"}}, "end_over_the_start_eV": {"r²SCAN": -0.55, "HSE06": -0.68, "DD-PBE0": -0.68, "HISS": -0.62, "HSE06, relaxed": -0.68}, "barrier_eV": {"r²SCAN": 1.09, "HSE06": 1.13, "DD-PBE0": 1.13, "HISS": 1.32, "HSE06, relaxed": 1.11}, "barrier's_range_across_methods": {"eV": 0.23, "percent_of_their_mean": 20}, "zero-point_change_eV": -0.07, "rates": {"100 °C": {"prefactor_THz": 340.0, "log10_of_the_rate_per_second": {"HSE06": -0.7, "DD-PBE0": -0.8, "HISS": -3.2, "HSE06, relaxed": -0.4}, "range_in_decades": 2.8, "H's_rate_over_D's": 2.7}, "250 °C": {"prefactor_THz": 170.0, "log10_of_the_rate_per_second": {"HSE06": 3.4, "DD-PBE0": 3.3, "HISS": 1.5, "HSE06, relaxed": 3.6}, "range_in_decades": 2.0, "H's_rate_over_D's": 1.9}, "400 °C": {"prefactor_THz": 130.0, "log10_of_the_rate_per_second": {"HSE06": 5.7, "DD-PBE0": 5.6, "HISS": 4.2, "HSE06, relaxed": 5.8}, "range_in_decades": 1.6, "H's_rate_over_D's": 1.7}}, "notes": ["At the saddle, in r²SCAN, the highest filled level lies over the conduction edge or within 0.3 eV of it, so in a larger cell the band may take its electrons.", "At the end, in r²SCAN, the highest filled level lies over the conduction edge or within 0.3 eV of it, so in a larger cell the band may take its electrons."]}, {"hop": "H moves among the metals", "saddles_on_the_way": 1, "H_moves_Å": [2.14, 2.57], "film's_change": {"furthest_move": "O by 1.36 Å", "move_over_0.5_Å": "8 O, 2 Zn and 2 In", "bonds_broken": "5 In–O and 1 Zn–O", "bonds_made": "4 In–O and 4 Zn–O"}, "saddle": {"its_unstable_mode_moves_most": "H", "hydrogen": [{"nearest_O_Å": 2.7, "its_metals": "In at 1.81 Å (3 O)", "other_H_Å": 2.703, "Bader_charge_e": -0.43}, {"nearest_O_Å": 2.361, "its_metals": "In at 1.75 Å (4 O), In at 1.87 Å (3 O)", "other_H_Å": 2.703, "Bader_charge_e": -0.42}], "atoms_within_3.5_Å_of_the_moving_H_xyz": "H 0.00 0.00 0.00; In -0.34 -0.47 -1.71; In 2.16 0.02 1.61; O -1.19 2.38 0.46; H 1.36 -1.16 -2.03; In -2.40 0.82 1.09; O 1.06 -1.68 2.19; O -1.51 -2.20 -1.32; O -1.41 1.25 -2.38; O 1.05 1.49 2.65; O 2.87 1.45 0.28; Zn -0.75 2.91 -1.51", "imaginary_wavenumber_cm⁻¹": 253}, "end": {"hydrogen_is": "two H on metals", "hydrogen": [{"nearest_O_Å": 2.768, "its_metals": "In at 1.81 Å (4 O), In at 2.34 Å (5 O)", "other_H_Å": 2.834, "Bader_charge_e": -0.44}, {"nearest_O_Å": 2.299, "its_metals": "In at 1.76 Å (4 O), In at 2.04 Å (4 O)", "other_H_Å": 2.834, "Bader_charge_e": -0.41}]}, "end_over_the_start_eV": {"r²SCAN": 0.88, "HSE06": 0.98, "DD-PBE0": 0.98, "HISS": 1.04, "HSE06, relaxed": 0.98}, "barrier_eV": {"r²SCAN": 1.29, "HSE06": 1.37, "DD-PBE0": 1.37, "HISS": 1.43, "HSE06, relaxed": 1.37}, "barrier's_range_across_methods": {"eV": 0.14, "percent_of_their_mean": 10}, "zero-point_change_eV": -0.06, "rates": {"100 °C": {"prefactor_THz": 1200.0, "log10_of_the_rate_per_second": {"r²SCAN": -2.4, "HSE06": -3.5, "DD-PBE0": -3.5, "HISS": -4.3, "HSE06, relaxed": -3.4}, "range_in_decades": 1.9, "H's_rate_over_D's": 1.3}, "250 °C": {"prefactor_THz": 1100.0, "log10_of_the_rate_per_second": {"r²SCAN": 2.6, "HSE06": 1.8, "DD-PBE0": 1.8, "HISS": 1.2, "HSE06, relaxed": 1.9}, "range_in_decades": 1.4, "H's_rate_over_D's": 1.3}, "400 °C": {"prefactor_THz": 1100.0, "log10_of_the_rate_per_second": {"r²SCAN": 5.4, "HSE06": 4.8, "DD-PBE0": 4.8, "HISS": 4.3, "HSE06, relaxed": 4.8}, "range_in_decades": 1.1, "H's_rate_over_D's": 1.3}}, "notes": ["Its prefactor is unusually large, as the modes are much softer at the saddle. The harmonic rate may be too high."]}]}], "note_on_the_runs": "A run of rough relaxations has up to four, with the time of all and the steps of the longest.", "run_times": ["rough r²SCAN relaxations of a search, in our DFT code, 16 runs (169 atoms): 201 to 485 s each on 8 vCPUs (AMD EPYC).", "rough r²SCAN bands, with their saddles and descents, in our DFT code, 15 runs (169 atoms): 104 to 1,301 s each on 8 vCPUs (AMD EPYC).", "r²SCAN saddle search and single point, in our DFT code, 4 runs (169 atoms): 193 to 253 s each on 8 vCPUs (AMD EPYC).", "single points in HSE06, DD-PBE0, HISS, with the search for lower states, in our DFT code, 6 runs (169 atoms): 39 to 108 s each on one H200.", "HSE06 saddle search and single point, in our DFT code, 3 runs (169 atoms): 26 to 42 s each on one H200.", "r²SCAN relaxation and single point, in our DFT code, 3 runs (169 atoms): 157 to 178 s each on 8 vCPUs (AMD EPYC).", "HSE06 relaxation and single point, in our DFT code, 3 runs (169 atoms): 22 to 28 s each on one H200.", "the whole cell's rough r²SCAN force constants, by finite differences, in our DFT code, 4 runs (169 atoms): 176 to 185 s each on one H200."]}